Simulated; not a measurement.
{"material": "P2₁2₁2₁ BaGeO₃(001) on P6₃/mmc InGaO₃(0001)", "family": "junctions of semiconductors and insulators", "design": {"substrate": "InGaO3", "film": "BaGeO3", "fit": 1}, "method": "One abrupt interface between two stoichiometric slabs in vacuum, at 0 K, with the film strained to the substrate. Indices are on the axes of each space group's standard setting. Each crystal was relaxed beforehand in r²SCAN+rVV10 in VASP. The learned potential PET-MAD ranked its faces and endings, and with D3 chose the arrangement, and but for magnetic metals and some other magnets set the film's thinning and inner displacements and each slab's far face, which DFT holds as they are. r²SCAN+rVV10 in our DFT code (PAW, 480 eV, dipole correction) relaxed up to 6 Å on each side of the interface, and the same atoms of each slab alone, for up to three pairs of endings. The values are those of the pair with the highest work of separation less the cost of its two cuts, which is the potential's less what the bare slabs gain in DFT. Band edges are those of the unstrained bulk crystals in HSE06, plus any spin–orbit shift from r²SCAN in VASP, lined up by the atoms' potentials in each slab's middle, and followed to the interface along any field there.", "check_against_measurements": {"summary": "The valence offsets were compared with published measurements on 103 pairs, whatever face was measured, and the conduction offsets on 40, many of them derived from measured gaps. They were 0.91 and 0.93 eV off (root mean square). Half of the valence offsets were within 0.38 eV, but 19 missed by over 1 eV, and the worst by 3.9 eV. Sorted afterwards, those with a face that is said to be made neutral by a partly filled plane, or with a warning of a field, did no better than predicting no change, and those with a gap of over 6 eV were about 1.2 eV off. The work and the dipole are unchecked. About a fifth of the library was added after this comparison: most of its magnets, ordered alloys and semimetals, every crystal of over 24 atoms, and those with Pr, Nd or a noble gas.", "properties": {"valence offset": {"bar": "missed, with a mean error in a change of 0.92 eV, against a bar of 0.35 and 1.76 for predicting no change", "least_change_taken_as_resolved": "0.95 eV"}, "conduction offset": {"bar": "missed, with a mean error in a change of 0.70 eV, against a bar of 0.35 and 1.42 for predicting no change", "least_change_taken_as_resolved": "0.95 eV"}}}, "warnings": ["Nothing tests how far the two crystals would react in time, or whether this interface could be grown. Other faces, endings or oxygen contents can give very different values."], "caution": "Some of these results are doubtful; see the notes after them.", "substrate": {"formula": "InGaO3", "space_group": "P6_3/mmc", "lattice_lengths_A": [3.322, 3.322, 12.027], "face": "(0001)", "cells_in_the_ending": 2, "outer_planes_before_relaxing": "GaO, O₂ at 2.0 Å", "on_the_relaxed_bare_face": "each element's outermost atom lies at a depth of 0.0 Å for O, 0.7 Å for Ga and 3.5 Å for In", "hse06_gap_eV": 3.3, "r2scan_rvv10_gap_without_spin_orbit_coupling_eV": 2.19, "spin_orbit_coupling_included": true, "bare_ionisation_energy_eV": 8.01, "bare_electron_affinity_eV": 4.71}, "film": {"formula": "BaGeO3", "space_group": "P2_12_12_1", "lattice_lengths_A": [4.594, 5.7, 12.793], "face": "(001)", "cells_in_the_ending": 1, "outer_planes_before_relaxing": "O, Ba at 0.5 Å, GeO at 1.2 Å, O at 1.6 Å", "on_the_relaxed_bare_face": "each element's outermost atom lies at a depth of 0.0 Å for O, 0.4 Å for Ba and 1.2 Å for Ge", "note": "The lattice lengths are the unstrained crystal's, and the bare levels the strained film's.", "hse06_gap_eV": 5.51, "r2scan_rvv10_gap_without_spin_orbit_coupling_eV": 4.32, "spin_orbit_coupling_included": true, "bare_ionisation_energy_eV": 6.58, "bare_electron_affinity_eV": 1.08}, "fit": "3 cells of BaGeO₃(001) on 8 of InGaO₃(0001), with [010] along [01-10], in 76.4 Å² and 210 atoms; the film is strained by +0.9% and −3.6% in the plane and +1.5% along its normal", "values": {"valence_offset_eV": -0.02, "conduction_offset_eV": 2.19, "work_of_separation_J_per_m2": 1.17, "shortest_distance_across_A": 1.91, "interface_dipole_eV": -1.45, "alignment": "between types I and II, as the two valence edges are nearly level"}, "standard_errors": {}, "definitions": {"valence_offset_eV": "The film's valence edge less the substrate's.", "conduction_offset_eV": "The film's conduction edge less the substrate's.", "work_of_separation_J_per_m2": "The energy to part the interface into two relaxed slabs, with the film still strained.", "shortest_distance_across_A": "The shortest distance between an atom of the substrate and one of the film.", "interface_dipole_eV": "How far joining raises the film's levels against the substrate's, from where a common vacuum level puts them."}, "search": ["the learned potential PET-MAD, with D3's dispersion, relaxed 32 placings, and has a work of separation of 1.16 J/m² for this one", "InGaO₃(0001) is made neutral by a partly filled outer plane, and ends, before relaxing and in 2 cells of its face, in GaO, O₂ at 2.0 Å", "BaGeO₃ ends, before relaxing and in one cell of its face, in O, Ba at 0.5 Å, GeO at 1.2 Å, O at 1.6 Å", "BaGeO₃ is chiral, and the search may have laid it in either hand"], "other_endings": [], "bonding": "shortest distance across 1.91 Å (O–Ga, the film's atom first); contacts within 1.17 times their covalent radii and 0.7 Å of both atoms' shortest: O–Ga 3.9 per nm² at 1.91 Å, Ba–O 5.2 per nm² at 2.59–2.88 Å, Ba–Ga 1.3 per nm² at 3.19 Å", "structure": {"cell_A": [[-4.982, -2.877, 0.0], [6.643, -11.506, 0.0], [0.0, 0.0, 51.2]], "symbols": "Ga O O O In In O O Ga O Ga O O O In In O O Ga O Ga O O O In In O O O Ga Ga O O O In In O O Ga O Ga O O O In In O O Ga O Ga O O O In In O O O Ga Ga O O O In In O O Ga O Ga O O O In In O O Ga O Ga O O O In In O O O Ga Ga O O O In In O O Ga O Ga O O O In In O O Ga O Ga O O O In In O O O Ga O Ba O Ge O O Ge O Ba O O Ba O Ge O O Ge O Ba O O Ba O Ge O O Ge O Ba O O Ba O Ge O O Ge O Ba O O Ba O Ge O O Ge O Ba O O Ba O Ge O O Ge O Ba O O Ba O Ge O O Ge O Ba O O Ba O Ge O O Ge O Ba O O Ba O Ge O O Ge O Ba O", "substrate_atoms": 120, "positions_from_the_learned_potential_A": [[2.03, -10.34, 7.52], [1.26, -8.86, 6.82], [3.28, -7.69, 9.39], [1.7, -10.52, 9.3], [4.94, -8.65, 10.34], [1.69, -8.61, 10.5], [1.65, -6.72, 11.51], [0.01, -9.58, 11.43], [1.66, -6.71, 13.42], [4.98, -8.63, 13.42], [-0.0, -9.59, 13.42], [1.66, -8.63, 13.42], [1.66, -6.71, 15.38], [-0.0, -9.59, 15.38], [4.98, -8.63, 16.43], [1.66, -8.63, 16.43], [3.32, -7.67, 17.48], [1.66, -10.55, 17.48], [3.32, -7.67, 19.44], [4.98, -8.63, 19.44], [1.66, -10.55, 19.44], [1.66, -8.63, 19.44], [3.33, -7.69, 21.3], [1.76, -10.54, 21.43], [0.03, -11.51, 22.22], [1.63, -8.59, 22.43], [1.68, -6.7, 23.37], [-0.06, -9.67, 23.42], [4.7, -8.82, 25.88], [3.88, -7.67, 24.69], [0.37, -7.46, 7.52], [-0.4, -5.99, 6.82], [1.62, -4.82, 9.39], [0.04, -7.65, 9.3], [3.28, -5.78, 10.34], [0.03, -5.73, 10.5], [-0.01, -3.84, 11.51], [-1.65, -6.7, 11.43], [-0.0, -3.84, 13.42], [3.32, -5.75, 13.42], [-1.66, -6.71, 13.42], [-0.0, -5.75, 13.42], [-0.0, -3.84, 15.38], [-1.66, -6.71, 15.38], [3.32, -5.75, 16.43], [-0.0, -5.75, 16.43], [1.66, -4.79, 17.48], [-0.0, -7.67, 17.48], [1.66, -4.79, 19.44], [3.32, -5.75, 19.44], [-0.0, -7.67, 19.44], [-0.0, -5.75, 19.44], [1.64, -4.74, 21.37], [-0.03, -7.67, 21.37], [3.28, -5.77, 22.26], [0.02, -5.73, 22.49], [-0.01, -3.85, 23.57], [-1.59, -6.86, 23.55], [3.05, -6.31, 25.64], [-1.8, -7.34, 25.33], [-1.29, -4.58, 7.52], [-2.06, -3.11, 6.82], [-0.04, -1.94, 9.39], [-1.62, -4.77, 9.3], [1.62, -2.9, 10.34], [-1.63, -2.86, 10.5], [4.97, -12.47, 11.51], [-3.31, -3.83, 11.43], [-1.66, -0.96, 13.42], [1.66, -2.88, 13.42], [-3.32, -3.84, 13.42], [-1.66, -2.88, 13.42], [-1.66, -0.96, 15.38], [-3.32, -3.84, 15.38], [1.66, -2.88, 16.43], [-1.66, -2.88, 16.43], [-0.0, -1.92, 17.48], [-1.66, -4.79, 17.48], [-0.0, -1.92, 19.44], [1.66, -2.88, 19.44], [-1.66, -4.79, 19.44], [-1.66, -2.88, 19.44], [0.03, -1.91, 21.42], [-1.7, -4.82, 21.46], [1.64, -2.91, 22.52], [-1.62, -2.86, 22.51], [4.96, -12.44, 23.52], [-3.29, -3.86, 23.65], [-3.0, -5.9, 25.76], [-3.52, -4.08, 25.48], [-2.95, -1.71, 7.52], [2.93, -11.74, 6.82], [4.94, -10.57, 9.39], [3.36, -13.4, 9.3], [6.6, -11.53, 10.34], [3.35, -11.49, 10.5], [3.31, -9.59, 11.51], [1.67, -12.46, 11.43], [3.32, -9.59, 13.42], [0.0, 0.0, 13.42], [1.66, -12.46, 13.42], [3.32, -11.51, 13.42], [3.32, -9.59, 15.38], [1.66, -12.46, 15.38], [0.0, 0.0, 16.43], [3.32, -11.51, 16.43], [4.98, -10.55, 17.48], [3.32, -13.42, 17.48], [4.98, -10.55, 19.44], [0.0, 0.0, 19.44], [3.32, -13.42, 19.44], [3.32, -11.51, 19.44], [4.99, -10.56, 21.41], [-3.36, -1.94, 21.45], [-0.01, -0.03, 22.52], [3.36, -11.51, 22.53], [3.35, -9.21, 23.56], [1.65, -12.4, 23.61], [-4.95, -2.88, 25.79], [1.31, -12.59, 25.43], [1.67, -13.8, 44.38], [-0.2, -2.03, 43.97], [4.2, -12.32, 43.41], [2.61, -12.94, 43.24], [-2.76, -3.75, 42.88], [2.42, -13.54, 41.52], [-3.48, -3.65, 41.23], [0.16, -1.86, 41.16], [4.57, -12.04, 40.41], [-2.41, -3.39, 39.91], [5.66, -11.62, 38.03], [-3.35, -4.07, 37.54], [3.25, -12.97, 36.86], [4.87, -12.38, 36.72], [-0.77, -2.35, 36.39], [5.13, -11.73, 35.06], [-0.09, -2.47, 34.72], [-3.73, -4.28, 34.58], [2.92, -13.27, 33.9], [-1.17, -2.73, 33.42], [1.85, -13.62, 31.55], [-0.21, -2.08, 31.09], [4.28, -12.34, 30.32], [2.66, -12.9, 30.21], [-2.69, -3.73, 29.98], [2.33, -13.75, 28.66], [-3.46, -3.79, 28.36], [0.27, -2.09, 28.2], [4.7, -12.11, 27.45], [-2.47, -3.41, 26.93], [-2.75, -6.13, 44.38], [2.01, -5.86, 43.97], [-0.22, -4.65, 43.41], [-1.82, -5.27, 43.24], [-0.55, -7.58, 42.88], [-2.01, -5.87, 41.52], [-1.26, -7.48, 41.23], [2.37, -5.7, 41.16], [0.14, -4.37, 40.41], [-0.2, -7.22, 39.91], [1.23, -3.94, 38.03], [-1.13, -7.91, 37.54], [-1.17, -5.3, 36.86], [0.44, -4.71, 36.72], [1.44, -6.19, 36.39], [0.71, -4.06, 35.06], [2.13, -6.3, 34.72], [-1.51, -8.11, 34.58], [-1.5, -5.59, 33.9], [1.04, -6.57, 33.42], [-2.7, -6.15, 31.49], [1.99, -5.89, 31.05], [-0.27, -4.71, 31.1], [-1.74, -5.21, 30.41], [-0.46, -7.65, 29.7], [-1.72, -5.64, 28.67], [-1.41, -7.34, 28.23], [2.16, -5.44, 28.26], [0.04, -4.4, 26.75], [-0.51, -7.1, 26.72], [-0.54, -9.96, 44.38], [4.22, -9.7, 43.97], [1.99, -8.49, 43.41], [0.4, -9.11, 43.24], [1.66, -11.42, 42.88], [0.2, -9.7, 41.52], [0.95, -11.32, 41.23], [4.59, -9.53, 41.16], [2.36, -8.21, 40.41], [2.02, -11.06, 39.91], [3.45, -7.78, 38.03], [1.08, -11.74, 37.54], [1.04, -9.13, 36.86], [2.65, -8.55, 36.72], [3.65, -10.02, 36.39], [2.92, -7.9, 35.06], [4.34, -10.14, 34.72], [0.7, -11.95, 34.58], [0.71, -9.43, 33.9], [3.26, -10.4, 33.42], [-0.27, -9.89, 31.39], [4.25, -9.73, 31.05], [2.09, -8.47, 30.19], [0.51, -9.15, 30.05], [1.76, -11.41, 29.72], [0.28, -9.8, 28.34], [0.91, -11.48, 28.11], [4.56, -9.67, 28.41], [2.49, -8.08, 27.51], [2.13, -11.56, 26.83]], "relaxed_positions_A": [[2.03, -10.34, 7.52], [1.26, -8.86, 6.82], [3.28, -7.69, 9.39], [1.7, -10.52, 9.3], [4.94, -8.65, 10.34], [1.69, -8.61, 10.5], [1.65, -6.72, 11.51], [0.01, -9.58, 11.43], [1.66, -6.71, 13.42], [4.98, -8.63, 13.42], [0.0, -9.59, 13.42], [1.66, -8.63, 13.42], [1.66, -6.71, 15.38], [0.0, -9.59, 15.38], [4.98, -8.63, 16.43], [1.66, -8.63, 16.43], [3.32, -7.67, 17.48], [1.66, -10.55, 17.48], [3.32, -7.67, 19.44], [4.98, -8.63, 19.44], [1.66, -10.55, 19.44], [1.66, -8.63, 19.44], [3.33, -7.69, 21.3], [1.76, -10.54, 21.42], [0.03, -11.51, 22.22], [1.63, -8.59, 22.43], [1.67, -6.71, 23.35], [-0.06, -9.67, 23.41], [4.7, -8.81, 25.86], [3.88, -7.66, 24.69], [0.37, -7.46, 7.52], [-0.4, -5.99, 6.82], [1.62, -4.82, 9.39], [0.04, -7.65, 9.3], [3.28, -5.78, 10.34], [0.03, -5.73, 10.5], [-0.01, -3.84, 11.51], [-1.65, -6.7, 11.43], [0.0, -3.84, 13.42], [3.32, -5.75, 13.42], [-1.66, -6.71, 13.42], [0.0, -5.75, 13.42], [0.0, -3.84, 15.38], [-1.66, -6.71, 15.38], [3.32, -5.75, 16.43], [0.0, -5.75, 16.43], [1.66, -4.79, 17.48], [0.0, -7.67, 17.48], [1.66, -4.79, 19.44], [3.32, -5.75, 19.44], [0.0, -7.67, 19.44], [0.0, -5.75, 19.44], [1.64, -4.74, 21.36], [-0.03, -7.68, 21.36], [3.27, -5.77, 22.27], [0.01, -5.73, 22.49], [-0.02, -3.85, 23.56], [-1.59, -6.86, 23.55], [3.06, -6.3, 25.62], [-1.8, -7.33, 25.33], [-1.29, -4.58, 7.52], [-2.06, -3.11, 6.82], [-0.04, -1.94, 9.39], [-1.62, -4.77, 9.3], [1.62, -2.9, 10.34], [-1.63, -2.86, 10.5], [4.97, -12.47, 11.51], [-3.31, -3.83, 11.43], [-1.66, -0.96, 13.42], [1.66, -2.88, 13.42], [-3.32, -3.84, 13.42], [-1.66, -2.88, 13.42], [-1.66, -0.96, 15.38], [-3.32, -3.84, 15.38], [1.66, -2.88, 16.43], [-1.66, -2.88, 16.43], [0.0, -1.92, 17.48], [-1.66, -4.79, 17.48], [0.0, -1.92, 19.44], [1.66, -2.88, 19.44], [-1.66, -4.79, 19.44], [-1.66, -2.88, 19.44], [0.03, -1.91, 21.41], [-1.7, -4.82, 21.44], [1.64, -2.91, 22.53], [-1.63, -2.86, 22.5], [4.96, -12.45, 23.51], [-3.29, -3.86, 23.64], [-3.01, -5.9, 25.74], [-3.52, -4.07, 25.48], [-2.95, -1.71, 7.52], [2.93, -11.74, 6.82], [4.94, -10.57, 9.39], [3.36, -13.4, 9.3], [6.6, -11.53, 10.34], [3.35, -11.49, 10.5], [3.31, -9.59, 11.51], [1.67, -12.46, 11.43], [3.32, -9.59, 13.42], [0.0, 0.0, 13.42], [1.66, -12.46, 13.42], [3.32, -11.51, 13.42], [3.32, -9.59, 15.38], [1.66, -12.46, 15.38], [0.0, 0.0, 16.43], [3.32, -11.51, 16.43], [4.98, -10.55, 17.48], [3.32, -13.42, 17.48], [4.98, -10.55, 19.44], [0.0, 0.0, 19.44], [3.32, -13.42, 19.44], [3.32, -11.51, 19.44], [4.99, -10.56, 21.4], [-3.37, -1.94, 21.44], [-0.01, -0.03, 22.54], [3.36, -11.51, 22.53], [3.34, -9.22, 23.56], [1.65, -12.4, 23.6], [-4.96, -2.88, 25.77], [1.31, -12.58, 25.44], [1.67, -13.81, 44.39], [-0.21, -2.04, 43.98], [4.2, -12.34, 43.42], [2.6, -12.96, 43.24], [-2.77, -3.77, 42.89], [2.41, -13.55, 41.53], [-3.49, -3.67, 41.24], [0.15, -1.88, 41.17], [4.56, -12.06, 40.42], [-2.42, -3.4, 39.91], [5.66, -11.63, 38.04], [-3.35, -4.09, 37.55], [3.25, -12.99, 36.86], [4.86, -12.4, 36.73], [-0.78, -2.37, 36.4], [5.13, -11.75, 35.06], [-0.09, -2.48, 34.73], [-3.73, -4.3, 34.58], [2.92, -13.28, 33.91], [-1.18, -2.75, 33.42], [1.85, -13.62, 31.56], [-0.19, -2.06, 31.12], [4.29, -12.33, 30.32], [2.67, -12.91, 30.22], [-2.69, -3.72, 29.98], [2.32, -13.74, 28.67], [-3.46, -3.78, 28.36], [0.27, -2.08, 28.19], [4.71, -12.09, 27.5], [-2.47, -3.4, 26.93], [-2.76, -6.14, 44.39], [2.0, -5.88, 43.98], [-0.23, -4.67, 43.42], [-1.83, -5.29, 43.24], [-0.56, -7.6, 42.89], [-2.02, -5.88, 41.53], [-1.27, -7.5, 41.24], [2.37, -5.71, 41.17], [0.13, -4.39, 40.42], [-0.2, -7.24, 39.91], [1.23, -3.96, 38.04], [-1.14, -7.93, 37.55], [-1.18, -5.31, 36.86], [0.43, -4.73, 36.73], [1.43, -6.2, 36.4], [0.7, -4.08, 35.06], [2.12, -6.32, 34.73], [-1.52, -8.13, 34.58], [-1.51, -5.61, 33.91], [1.03, -6.58, 33.42], [-2.67, -6.13, 31.5], [2.01, -5.88, 31.08], [-0.23, -4.68, 31.03], [-1.72, -5.2, 30.41], [-0.44, -7.64, 29.7], [-1.74, -5.64, 28.66], [-1.41, -7.34, 28.24], [2.16, -5.44, 28.26], [0.04, -4.38, 26.81], [-0.52, -7.08, 26.72], [-0.55, -9.98, 44.39], [4.22, -9.72, 43.98], [1.98, -8.51, 43.42], [0.39, -9.12, 43.24], [1.66, -11.44, 42.89], [0.2, -9.72, 41.53], [0.94, -11.34, 41.24], [4.58, -9.55, 41.17], [2.35, -8.23, 40.42], [2.01, -11.07, 39.91], [3.44, -7.8, 38.04], [1.08, -11.76, 37.55], [1.03, -9.15, 36.86], [2.64, -8.56, 36.73], [3.65, -10.04, 36.4], [2.91, -7.91, 35.06], [4.34, -10.15, 34.73], [0.7, -11.97, 34.58], [0.7, -9.45, 33.91], [3.25, -10.42, 33.42], [-0.28, -9.88, 31.38], [4.26, -9.73, 31.08], [2.1, -8.46, 30.21], [0.52, -9.13, 30.05], [1.77, -11.41, 29.74], [0.3, -9.79, 28.36], [0.92, -11.48, 28.14], [4.56, -9.65, 28.42], [2.49, -8.06, 27.54], [2.12, -11.57, 26.84]], "largest_force_eV_per_A": 0.073}, "notes_on_the_results": {"warnings": ["InGaO₃'s bare levels, and so the dipole, are those of its partly filled plane, and may be far from a real surface's. So may the line-up, where the crystals hardly bond.", "The joined cell has rearranged, moving an atom of Ga in InGaO₃ by 1.6 Å, and another search could end elsewhere."]}, "run_times": ["structure search with the learned potential PET-MAD and D3 (210 atoms): 558 s on 16 vCPUs (AMD EPYC).", "r²SCAN+rVV10 potentials and edges of a bulk crystal in our DFT code, 2 runs (10 to 20 atoms): 6 to 19 s each on 16 vCPUs (AMD EPYC).", "HSE06 band edges of a bulk crystal in our DFT code (10 atoms): 8 s on 16 vCPUs (AMD EPYC).", "HSE06 band edges of a bulk crystal in our DFT code (20 atoms): 12 s on 60 vCPUs (AMD EPYC).", "r²SCAN+rVV10 relaxation of a slab in our DFT code, 3 runs (90 to 210 atoms): 81 to 768 s each on 16 vCPUs (AMD EPYC, Intel Xeon).", "r²SCAN+rVV10 single point of a slab in our DFT code, 3 runs (90 to 210 atoms): 39 to 541 s each on 16 vCPUs (AMD EPYC, Intel Xeon)."]}